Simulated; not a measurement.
{"property": "local vibrational modes of a defect", "host": "α-quartz SiO₂", "formula": "SiO2", "defect": "C on a site of O paired with Ga on a site of Si", "symbol": "C_O–Ga_Si", "charge": "-1", "space_group_of_the_host": "P3_221", "series": ["Local modes of C on a site of O paired with another defect, in α-quartz SiO₂", "Local modes of C_O–Ga_Si in α-quartz SiO₂, by charge", "Local modes of C_O–Ga_Si(-1) across hosts"], "method": "Every value is calculated by DFT, and not measured, in the plane-wave PAW program VASP 6.6.1, and is in the meta-GGA r²SCAN unless it's under another method's name. The cell has 72 sites, on the lattice of r²SCAN in our DFT code, with one mean-value k-point, a cutoff of 500 eV and the PAW files C_GW_new, Ga_d_GW, O_GW_new and Si. Its charge has a uniform background, and its forces no correction for that. Each run began with a rough one in PBEsol, from neutral atoms, whose mismatch in charge can set off a BRMIX warning there. The form and spin that it starts from were the lowest at this charge in HSE06, in a search of many sites, shapes and spins in our DFT code, on an earlier build, in which this charge is stable for some Fermi levels. That leaves out states whose carrier spreads into the host's bands. Such a search misses a lower form in about 4% of cases. r²SCAN relaxed that start, and moved the light atom (C#1) by ±0.02 Å along three axes. The other force constants began as the perfect supercell's in r²SCAN, with guessed springs for new bonds. Those that a local mode needs were then calculated, by further moves along it, until at least 95% of it lay along calculated moves. That analysis is by our own code. To compare methods, the screened hybrid HSE06 and the GGAs PBEsol and RPBE were each set to relax the defect in that cell, and to move it there along the highest of those modes, up to three (only the highest of a degenerate set), allowing for a small change in their shape. All keep that one lattice. Each method's own would change its values. There is no dispersion term, spin–orbit coupling, temperature or zero-point expansion of the lattice.", "lab_check": "For modes of heavier atoms, r²SCAN passed a check against 45 measured lines in semiconductors, with none in an oxide. It found no mode for one. Its harmonic values of the rest were 2.0% off on average and 9% at worst, and its changes between defects in one host were 8% off, with the right sign in 269 of the 270 that were over 3%. HSE06 was about 2% off, and PBEsol and RPBE 3 to 4% too low. Over both H and heavier atoms, 45 isotope shifts were 4.6% off. Most of the measured lines were read in abstracts, reviews and tables, and no mode in a gap of the host's bands was among them.", "known_error": "In 95 defects in oxides, nitrides and other crystals with wide gaps, a cell of about twice this size changed local modes by 0.5% on average and 2.6% at most, but for one that relaxed otherwise. A 2×2×2 k-mesh changed those of about 120 defects by 0.2% on average and 3% at most. Harder PAW files at 950 eV changed 115 defects' modes by 0.5% on average and 7% at most. Moving every atom changed three defects' by at most 0.2%. A mode near a band's edge can count as local in one cell and not in another, and one can be missed if it's weakly localised, above all in a gap, or if it lies mostly on a displaced neighbour. Under 1,000 cm⁻¹ HSE06's values, which come from its forces, are now and then rough. ", "definitions": "A local mode here lies outside the perfect crystal's phonon bands (over 1% above their top, or in a gap and 2.5% clear of them), and has at least 30% of its kinetic energy on the light atoms and their neighbours. The defect's other atoms may have modes of their own, which are given apart, and only where they were calculated and lie over 2% above the bands. The point group is that of the atoms within about 3 Å of the defect, to 0.05 Å. Modes that it makes degenerate are given as one, at their mean, since the cell's shape and its k-points can split them, and can lower the point group too. Wavenumbers are harmonic unless they're called anharmonic, and are for each element's commonest isotope. Whether a mode shows in infrared absorption or Raman scattering isn't calculated. A light atom's force constants and own wavenumbers are with every other atom held, along its three principal axes, and aren't lines of a spectrum. Its quartiles are those of the wavenumbers among which its kinetic energy along that axis is shared once all atoms move. Inside the host's bands these are rough, since they rest mostly on the perfect crystal's force constants, and are no sharp lines. A small v is a vacancy.", "notes": ["RPBE has no value for a mode that may mix strongly with others in that method, or that it found unstable."], "structure_in_r²SCAN": {"shape": "One Ga lies on a 4-fold site of Si, with 3 O at 1.82 to 1.84 Å and 1 C at 1.89 Å. One C lies on a 2-fold site of O, with 1 Si at 1.78 Å and 1 Ga at 1.89 Å. Those two atoms are 1.89 Å apart.", "point_group": "C1", "atoms_Å": {"C#1": "0.000 0.000 0.000", "Si#2": "-1.037 0.552 -1.334", "Ga#3": "0.681 -1.617 0.710", "O#4": "-1.932 -0.656 -1.953", "O#5": "-2.021 1.718 -0.752"}, "largest_force_left_eV/Å": 0.006}, "electrons_in_r²SCAN": {"net_spin_μB": 2, "moments_in_the_atoms'_spheres_μB": {"C#1": 0.95}, "least_gap_within_one_spin_at_the_k_point_eV": 3.72, "energies_of_other_net_spins_above_it_unrelaxed_eV": {"0 μB, with every electron paired (opposed spins weren't tried, and may lie lower)": 1.49, "4 μB": 6.36}}, "top_of_the_host's_phonon_bands_in_r²SCAN": "1226 cm⁻¹, from the force constants of a perfect cell of 144 sites. Those lack the long-range field of the longest longitudinal optical waves, which may lie higher, or in a gap. Without that field a gap among the optical bands can also close, and a mode in it then isn't listed.", "local_modes": [{"r²SCAN_wavenumber_cm⁻¹": 1030, "degeneracy": 1, "lies": "in the gap between the host's phonon bands, from 861 to 1062 cm⁻¹", "motion": "It mainly stretches Si#2–C#1.", "shares_of_its_kinetic_energy": {"C#1": 0.43, "O#5": 0.17, "Si#2": 0.14, "O#4": 0.07}, "moves_for_a_longest_of_1": {"C#1": "0.53 -0.54 0.65", "Si#2": "-0.21 0.28 -0.13", "Ga#3": "-0.02 0.05 -0.02", "O#4": "-0.09 -0.29 -0.20", "O#5": "0.19 -0.39 -0.34"}, "changes_of_bonds_with_those_moves": {"C#1–Si#2": 1.28, "C#1–Ga#3": -0.96}, "direction_of_C#1's_move": "49° from the c axis", "isotopes_in_r²SCAN": [{"change": "¹³C in place of ¹²C at C#1", "wavenumber_cm⁻¹": 1003, "shift_cm⁻¹": -27.2}], "by_method_cm⁻¹": {"r²SCAN": 1030, "HSE06": 1046, "PBEsol": 1007}, "methods'_range_as_%_of_their_mean": 3.7}], "light_atoms_in_r²SCAN": [{"atom": "C#1", "neighbours_Å": {"Si#2": 1.778, "Ga#3": 1.893}, "angle_between_them_°": 139, "principal_axes": [{"axis": "-0.52 0.59 -0.62", "force_constant_eV/Å²": 40.3, "own_wavenumber_cm⁻¹": 955, "quartiles_cm⁻¹": [1030, 1030, 1040]}, {"axis": "0.27 0.80 0.53", "force_constant_eV/Å²": 8.67, "own_wavenumber_cm⁻¹": 443, "quartiles_cm⁻¹": [330, 430, 520]}, {"axis": "0.81 0.11 -0.57", "force_constant_eV/Å²": 3.41, "own_wavenumber_cm⁻¹": 278, "quartiles_cm⁻¹": [170, 280, 330]}]}], "bonds_by_method_Å": {"C#1–Si#2": {"r²SCAN": 1.778, "HSE06": 1.774, "PBEsol": 1.783, "RPBE": 1.781}}, "host_crystal": {"primitive_cell_Å": ["4.9192 0.0000 0.0000", "-2.4596 4.2602 0.0000", "0.0000 0.0000 5.4160"], "supercell_matrices": {"72 sites": [[-1, -2, -1], [1, 2, -1], [2, 0, -1]]}}, "run_times": ["r²SCAN relaxation, force constants and local modes, in VASP, in the small cell (72 atoms): 4,265 s on 16 vCPUs (AMD EPYC).", "HSE06 relaxation and displacements, in VASP, in the small cell (72 atoms): 2,269 s on 32 vCPUs (Intel Xeon).", "PBEsol relaxation and displacements, in VASP, in the small cell (72 atoms): 477 s on 16 vCPUs (Intel Xeon).", "RPBE relaxation and displacements, in VASP, in the small cell (72 atoms): 631 s on 16 vCPUs (AMD EPYC).", "r²SCAN single point at another spin, in VASP, in the small cell, 2 runs (72 atoms): 71 to 159 s each on 16 vCPUs (AMD EPYC)."]}